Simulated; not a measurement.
{"formula": "SrCa2Si3O9", "space_group": "P-1", "property": "orbital make-up of the electronic states", "method": {"name": "r²SCAN, with Löwdin's projections of the states", "program": "our DFT code", "known_error": "In our tests on 61 crystals, our DFT code and VASP agreed within 0.05 eV on a centre and 1 point on a share nine times in ten, but another choice of orbitals often changes a share by 10 to 60% of itself, and typically moves a centre by 0.1 eV, or by 0.3 for an early metal's d and 0.7 for a metal's p."}, "notes": ["Our DFT code projects the states on free atoms' orbitals, made orthogonal by Löwdin's method, and our own script averages over energy, so counts and shares are approximate.", "A shell's centre is the mean energy of the middle 80% of its filled states, over all its element's atoms, and its marks are the means around their 10% and 90% points. Its count includes its share of the bonds, so a formally empty shell has one too.", "What a shell has below the lowest energy that is counted, as in the 2s bands of N, O and F, is left out, so its count can be short.", "Energies are from the valence-band top, and states are counted down to −12 eV. A shell may have gaps between its marks, so its centre is a mean and needn't be a level. Weight in a distant band can pull a mark far out, and the centre too.", "The shares of the highest filled and the lowest empty state are means over any states that are degenerate with them. Those within 0.3 eV can differ, since a flatter band nearby can outweigh that state.", "The empty d shells of Sr and Ca are projected on for the shares, and not for the counts.", "The d shells of Sr and Ca are wide enough to take in part of the neighbours' states, so their weight in the filled states can be too high.", "The remaining notes are on the crystal's structure and ground state.", "The gap in r²SCAN is typically 20 to 30% too narrow, by our tests."], "caution": "Some of these results are doubtful; see the notes after them.", "structure": {"cell": {"a": 6.666, "b": 6.673, "c": 9.422, "alpha": 83.03, "beta": 70.14, "gamma": 77.1}, "sites": [["Sr", "2i", 0.1993, 0.0722, 0.1471], ["Ca", "2i", 0.2593, 0.7313, 0.5048], ["Ca", "2i", 0.4387, 0.5647, 0.8302], ["Si", "2i", 0.0159, 0.5566, 0.1963], ["Si", "2i", 0.2185, 0.2298, 0.5177], ["Si", "2i", 0.3457, 0.0959, 0.786], ["O", "2i", 0.007, 0.6428, 0.3583], ["O", "2i", 0.103, 0.2322, 0.8823], ["O", "2i", 0.1262, 0.6205, 0.7648], ["O", "2i", 0.142, 0.1235, 0.4086], ["O", "2i", 0.2592, 0.4767, 0.0918], ["O", "2i", 0.3049, 0.0412, 0.6322], ["O", "2i", 0.3952, 0.8999, 0.8927], ["O", "2i", 0.3944, 0.3729, 0.4435], ["O", "2i", 0.4697, 0.7695, 0.2521]], "relaxed_in": "r²SCAN", "starting_structure": "a guess, made by putting other elements into another crystal's structure, and relaxing or resizing it with learned potentials"}, "values": {"filled_shells": {"Si 3p": {"electrons_per_atom": 0.9, "centre_eV": -4.14, "lower_mark_eV": -6.5, "upper_mark_eV": -1.7}, "O 2p": {"electrons_per_atom": 5.2, "centre_eV": -2.34, "lower_mark_eV": -5.5, "upper_mark_eV": -0.7}}, "shares_within_0.3_eV_of_the_valence_band_top_percent": {"O 2p": 95, "Sr 4d": 1, "Ca 3d": 1, "Si 3p": 1, "the rest": 2}, "shares_within_0.3_eV_of_the_conduction_band_bottom_percent": {"Sr 4d": 3, "O 2p": 3, "Ca 3d": 2, "Si 3p": 1, "the rest": 90}, "shares_of_the_highest_filled_state_percent": {"O 2p": 96, "Sr 4d": 1, "Ca 3d": 1, "the rest": 2}, "shares_of_the_lowest_empty_state_percent": {"Sr 4d": 3, "Ca 3d": 2, "O 2p": 1, "Si 3p": 1, "the rest": 93}}, "ground_state": {"method": "r²SCAN", "program": "our DFT code", "energy_above_hull_meV_per_atom": 2, "magnetic_order": "none"}, "notes_on_the_results": {"notes": ["The rest of the states lies in shells that aren't named, such as most elements' outer s, or in no orbital, as between the atoms. At the conduction-band bottom it is so large that the named shells are a poor description. Most metals' empty p shells aren't projected on, so their neighbours' counts and shares take in part of that weight."]}, "run_times": {"this_property": ["Our DFT code, r²SCAN single point with density of states, 2 runs (30 atoms, 48 k-points, 567-point k-mesh for the density of states): 99 s to 1.8 min each on 16 vCPUs (AMD EPYC).", "Of these, the runs added for the analysis of the shells (methods run: r²SCAN) used 28 vCPU-minutes.", "Of these, the runs added for the analysis of the band edges (methods run: r²SCAN) used 26 vCPU-minutes.", "A calculation may also rest on runs that weren't added for it."]}}